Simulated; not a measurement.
{"material": "Pnma SrZnO₂(001) on Pnma LaRhO₃(110)", "family": "junctions of semiconductors and insulators", "design": {"substrate": "LaRhO3", "film": "SrZnO2", "fit": 1}, "method": "One abrupt interface between two stoichiometric slabs in vacuum, at 0 K, with the film strained to the substrate. Indices are on the axes of each space group's standard setting. Each crystal was relaxed beforehand in r²SCAN+rVV10 in VASP. The learned potential PET-MAD ranked its faces and endings, and with D3 chose the arrangement, and but for magnetic metals and some other magnets set the film's thinning and inner displacements and each slab's far face, which DFT holds as they are. r²SCAN+rVV10 in our DFT code (PAW, 480 eV, dipole correction) relaxed up to 6 Å on each side of the interface, and the same atoms of each slab alone, for up to three pairs of endings. The values are those of the pair with the highest work of separation less the cost of its two cuts, which is the potential's less what the bare slabs gain in DFT. Band edges are those of the unstrained bulk crystals in HSE06, plus any spin–orbit shift from r²SCAN in VASP, lined up by the atoms' potentials in each slab's middle, and followed to the interface along any field there.", "check_against_measurements": {"summary": "The valence offsets were compared with published measurements on 103 pairs, whatever face was measured, and the conduction offsets on 40, many of them derived from measured gaps. They were 0.91 and 0.93 eV off (root mean square). Half of the valence offsets were within 0.38 eV, but 19 missed by over 1 eV, and the worst by 3.9 eV. Sorted afterwards, those with a face that is said to be made neutral by a partly filled plane, or with a warning of a field, did no better than predicting no change, and those with a gap of over 6 eV were about 1.2 eV off. The work and the dipole are unchecked. About a fifth of the library was added after this comparison: most of its magnets, ordered alloys and semimetals, every crystal of over 24 atoms, and those with Pr, Nd or a noble gas.", "properties": {"valence offset": {"bar": "missed, with a mean error in a change of 0.92 eV, against a bar of 0.35 and 1.76 for predicting no change", "least_change_taken_as_resolved": "0.95 eV"}, "conduction offset": {"bar": "missed, with a mean error in a change of 0.70 eV, against a bar of 0.35 and 1.42 for predicting no change", "least_change_taken_as_resolved": "0.95 eV"}}}, "warnings": ["Nothing tests how far the two crystals would react in time, or whether this interface could be grown. Other faces, endings or oxygen contents can give very different values."], "caution": "Some of these results are doubtful; see the notes after them.", "substrate": {"formula": "LaRhO3", "space_group": "Pnma", "lattice_lengths_A": [5.721, 7.881, 5.514], "face": "(110)", "cells_in_the_ending": 1, "outer_planes_before_relaxing": "Rh, LaO at 0.8 Å, O₄ at 1.2 Å, LaO at 1.5 Å (the cut goes through a plane of Rh₂, and leaves it partly filled, with Rh)", "on_the_relaxed_bare_face": "each element's outermost atom lies at a depth of 0.0 Å for Rh, 0.2 Å for O and 0.3 Å for La", "hse06_gap_eV": 2.15, "r2scan_rvv10_gap_without_spin_orbit_coupling_eV": 0.87, "spin_orbit_coupling_included": true, "bare_ionisation_energy_eV": 4.74, "bare_electron_affinity_eV": 2.59}, "film": {"formula": "SrZnO2", "space_group": "Pnma", "lattice_lengths_A": [5.791, 3.333, 11.318], "face": "(001)", "cells_in_the_ending": 1, "outer_planes_before_relaxing": "O, SrZn at 1.0 Å, O₂ at 2.4 Å", "on_the_relaxed_bare_face": "each element's outermost atom lies at a depth of 0.0 Å for O, 0.8 Å for Zn and 1.0 Å for Sr", "note": "The lattice lengths are the unstrained crystal's, and the bare levels the strained film's.", "hse06_gap_eV": 3.86, "r2scan_rvv10_gap_without_spin_orbit_coupling_eV": 2.74, "spin_orbit_coupling_included": true, "bare_ionisation_energy_eV": 6.8, "bare_electron_affinity_eV": 2.94}, "fit": "3 cells of SrZnO₂(001) on 1 of LaRhO₃(110), with [100] along [001], in 53.7 Å² and 196 atoms; the film is strained by −2.6% and −4.8% in the plane and +2.3% along its normal", "values": {"valence_offset_eV": -0.97, "conduction_offset_eV": 0.74, "work_of_separation_J_per_m2": 1.52, "shortest_distance_across_A": 2.02, "interface_dipole_eV": 1.09, "alignment": "straddling (type I), with the lower conduction edge in LaRhO₃ and the higher valence edge in LaRhO₃"}, "standard_errors": {}, "definitions": {"valence_offset_eV": "The film's valence edge less the substrate's.", "conduction_offset_eV": "The film's conduction edge less the substrate's.", "work_of_separation_J_per_m2": "The energy to part the interface into two relaxed slabs, with the film still strained.", "shortest_distance_across_A": "The shortest distance between an atom of the substrate and one of the film.", "interface_dipole_eV": "How far joining raises the film's levels against the substrate's, from where a common vacuum level puts them."}, "search": ["the learned potential PET-MAD, with D3's dispersion, relaxed 32 placings, and has a work of separation of 1.70 J/m² for this one", "LaRhO₃ ends, before relaxing and in one cell of its face, in Rh, LaO at 0.8 Å, O₄ at 1.2 Å, LaO at 1.5 Å (the cut goes through a plane of Rh₂, and leaves it partly filled, with Rh)", "SrZnO₂ ends, before relaxing and in one cell of its face, in O, SrZn at 1.0 Å, O₂ at 2.4 Å"], "other_endings": [], "bonding": "shortest distance across 2.02 Å (O–Rh, the film's atom first); contacts within 1.17 times their covalent radii and 0.7 Å of both atoms' shortest: O–Rh 1.9 per nm² at 2.02 Å, Sr–O 5.6 per nm² at 2.36–2.64 Å, O–La 3.7 per nm² at 2.42–2.48 Å", "structure": {"cell_A": [[5.514, 0.0, 0.0], [0.0, 9.739, 0.0], [0.0, 0.0, 60.48]], "symbols": "Rh O La O O O O La O Rh Rh O La O O O O La O Rh Rh O La O O O O La O Rh Rh O La O O O O La O Rh Rh O La O O O O La O Rh Rh O La O O O O La O Rh Rh O La O O O O La O Rh Rh O La O O O O La O Rh Rh O La O O O O La O Rh Rh O La O O O O La O Rh O Zn Sr O O Sr Zn O O Zn Sr O O Sr Zn O O Zn Sr O O Sr Zn O O Zn Sr O O Sr Zn O O Zn Sr O O Sr Zn O O Zn Sr O O Sr Zn O O Zn Sr O O Sr Zn O O Zn Sr O O Sr Zn O O Zn Sr O O Sr Zn O O Zn Sr O O Sr Zn O O Zn Sr O O Sr Zn O O Zn Sr O O Sr Zn O", "substrate_atoms": 100, "positions_from_the_learned_potential_A": [[0.21, 6.91, 7.52], [1.54, 5.68, 7.52], [5.51, 3.32, 7.91], [0.37, 8.79, 7.69], [1.34, 1.52, 8.12], [4.05, 1.09, 8.13], [3.32, 3.77, 8.17], [2.81, 8.91, 8.31], [4.05, 6.74, 8.41], [2.7, 5.4, 9.12], [0.07, 0.42, 9.15], [1.06, 4.32, 9.8], [2.74, 2.34, 10.0], [2.1, 7.17, 10.1], [1.75, 0.13, 10.33], [4.41, 8.94, 10.36], [5.1, 2.09, 10.32], [5.36, 6.79, 10.59], [3.85, 4.76, 10.77], [0.02, 3.71, 11.47], [2.74, 8.56, 11.47], [1.68, 2.71, 12.16], [0.08, 0.63, 12.34], [0.54, 5.37, 12.52], [1.08, 8.22, 12.62], [3.83, 7.25, 12.62], [3.29, 0.35, 12.73], [2.84, 5.09, 12.91], [4.44, 3.01, 13.08], [2.76, 2.02, 13.78], [0.0, 6.89, 13.78], [1.08, 1.03, 14.48], [2.67, 8.69, 14.66], [2.22, 3.69, 14.83], [1.68, 6.54, 14.94], [4.44, 5.57, 14.94], [4.98, 8.41, 15.04], [5.43, 3.41, 15.22], [3.83, 1.33, 15.4], [0.0, 0.34, 16.1], [2.76, 5.21, 16.1], [1.68, 9.09, 16.79], [0.08, 7.01, 16.97], [0.54, 2.01, 17.15], [1.08, 4.86, 17.25], [3.83, 3.89, 17.25], [3.29, 6.73, 17.36], [2.84, 1.73, 17.53], [4.44, 9.39, 17.71], [2.76, 8.4, 18.41], [0.0, 3.53, 18.41], [1.08, 7.41, 19.11], [2.67, 5.33, 19.29], [2.22, 0.33, 19.46], [1.68, 3.17, 19.57], [4.44, 2.21, 19.57], [4.98, 5.05, 19.67], [5.43, 0.05, 19.85], [3.83, 7.71, 20.03], [0.0, 6.72, 20.73], [2.76, 1.85, 20.73], [1.68, 5.73, 21.42], [0.08, 3.65, 21.6], [0.54, 8.39, 21.78], [1.08, 1.49, 21.88], [3.83, 0.53, 21.88], [3.29, 3.37, 21.99], [2.84, 8.11, 22.16], [4.44, 6.03, 22.34], [2.76, 5.04, 23.04], [0.0, 0.17, 23.04], [1.08, 4.05, 23.74], [2.67, 1.97, 23.92], [2.22, 6.71, 24.09], [1.68, 9.55, 24.2], [4.44, 8.59, 24.2], [5.01, 1.7, 24.28], [5.43, 6.48, 24.51], [3.87, 4.35, 24.6], [0.04, 3.38, 25.34], [2.72, 8.25, 25.39], [1.72, 2.53, 26.06], [0.1, 0.31, 26.3], [0.55, 5.08, 26.32], [1.05, 7.89, 26.57], [3.83, 6.96, 26.56], [3.24, 0.25, 26.24], [2.87, 4.78, 26.68], [4.55, 2.65, 26.93], [2.87, 1.65, 27.58], [5.48, 6.44, 27.81], [1.31, 0.72, 28.28], [2.65, 8.37, 28.62], [3.7, 3.23, 30.54], [1.78, 6.1, 28.59], [4.46, 4.92, 28.58], [4.83, 7.61, 29.28], [0.05, 2.72, 29.08], [4.05, 0.77, 28.86], [2.75, 4.74, 29.62], [4.28, 3.15, 52.96], [3.9, 1.53, 52.14], [1.05, 3.15, 51.97], [2.48, 1.53, 50.78], [5.3, 1.53, 50.56], [3.88, 3.15, 49.32], [1.17, 1.52, 49.25], [1.5, 3.15, 48.22], [4.22, 1.52, 47.34], [4.5, 3.14, 46.29], [1.77, 1.53, 46.29], [0.38, 3.15, 44.97], [3.13, 3.16, 44.84], [4.53, 1.53, 43.51], [1.74, 3.14, 43.51], [1.46, 1.52, 42.46], [4.25, 3.16, 41.56], [3.98, 1.54, 40.5], [1.19, 3.16, 40.5], [2.59, 1.53, 39.17], [5.34, 1.53, 39.05], [3.95, 3.16, 37.72], [1.22, 1.54, 37.72], [1.5, 3.16, 36.67], [4.25, 1.5, 35.79], [4.49, 3.16, 34.81], [1.72, 1.52, 34.73], [0.35, 3.16, 33.48], [3.07, 3.17, 33.42], [4.43, 1.56, 32.12], [1.81, 3.09, 31.95], [1.09, 1.58, 31.04], [4.28, 6.4, 52.96], [3.9, 4.77, 52.14], [1.05, 6.4, 51.97], [2.48, 4.77, 50.78], [5.3, 4.77, 50.56], [3.88, 6.4, 49.32], [1.17, 4.77, 49.25], [1.5, 6.39, 48.22], [4.22, 4.77, 47.34], [4.5, 6.39, 46.29], [1.77, 4.77, 46.29], [0.38, 6.4, 44.97], [3.13, 6.4, 44.84], [4.53, 4.77, 43.51], [1.74, 6.39, 43.51], [1.46, 4.77, 42.46], [4.25, 6.41, 41.56], [3.98, 4.79, 40.5], [1.19, 6.41, 40.5], [2.59, 4.78, 39.17], [5.34, 4.77, 39.05], [3.95, 6.41, 37.72], [1.22, 4.79, 37.72], [1.5, 6.41, 36.67], [4.25, 4.83, 35.77], [4.5, 6.45, 34.67], [1.76, 4.81, 34.71], [0.39, 6.48, 33.31], [3.14, 6.4, 33.22], [4.58, 4.77, 32.13], [1.76, 6.39, 31.81], [1.23, 4.68, 30.96], [4.28, 9.64, 52.96], [3.9, 8.02, 52.14], [1.05, 9.64, 51.97], [2.48, 8.02, 50.78], [5.3, 8.02, 50.56], [3.88, 9.64, 49.32], [1.17, 8.02, 49.25], [1.5, 9.64, 48.22], [4.22, 8.02, 47.34], [4.5, 9.64, 46.29], [1.77, 8.02, 46.29], [0.38, 9.64, 44.97], [3.13, 9.65, 44.84], [4.53, 8.02, 43.51], [1.74, 9.64, 43.51], [1.46, 8.01, 42.46], [4.25, 9.66, 41.56], [3.98, 8.03, 40.5], [1.19, 9.65, 40.5], [2.59, 8.02, 39.17], [5.34, 8.02, 39.05], [3.95, 9.65, 37.72], [1.22, 8.03, 37.72], [1.5, 9.66, 36.67], [4.22, 8.02, 35.77], [4.47, 9.62, 34.7], [1.77, 8.03, 34.66], [0.32, 9.57, 33.35], [3.08, 9.67, 33.27], [4.53, 8.02, 31.75], [1.68, 9.72, 31.88], [2.08, 8.1, 30.96]], "relaxed_positions_A": [[0.21, 6.91, 7.52], [1.54, 5.68, 7.52], [5.51, 3.32, 7.91], [0.37, 8.79, 7.69], [1.34, 1.52, 8.12], [4.05, 1.09, 8.13], [3.32, 3.77, 8.17], [2.81, 8.91, 8.31], [4.05, 6.74, 8.41], [2.7, 5.4, 9.12], [0.07, 0.42, 9.15], [1.06, 4.32, 9.8], [2.74, 2.34, 10.0], [2.1, 7.17, 10.1], [1.75, 0.13, 10.33], [4.41, 8.94, 10.36], [5.1, 2.09, 10.32], [5.36, 6.79, 10.59], [3.85, 4.76, 10.77], [0.02, 3.71, 11.47], [2.74, 8.56, 11.47], [1.68, 2.71, 12.16], [0.08, 0.63, 12.34], [0.54, 5.37, 12.52], [1.08, 8.22, 12.62], [3.83, 7.25, 12.62], [3.29, 0.35, 12.73], [2.84, 5.09, 12.91], [4.44, 3.01, 13.08], [2.76, 2.02, 13.78], [0.0, 6.89, 13.78], [1.08, 1.03, 14.48], [2.67, 8.69, 14.66], [2.22, 3.69, 14.83], [1.68, 6.54, 14.94], [4.44, 5.57, 14.94], [4.98, 8.41, 15.04], [5.43, 3.41, 15.22], [3.83, 1.33, 15.4], [0.0, 0.34, 16.1], [2.76, 5.21, 16.1], [1.68, 9.09, 16.79], [0.08, 7.01, 16.97], [0.54, 2.01, 17.15], [1.08, 4.86, 17.25], [3.83, 3.89, 17.25], [3.29, 6.73, 17.36], [2.84, 1.73, 17.53], [4.44, 9.39, 17.71], [2.76, 8.4, 18.41], [0.0, 3.53, 18.41], [1.08, 7.41, 19.11], [2.67, 5.33, 19.29], [2.22, 0.33, 19.46], [1.68, 3.17, 19.57], [4.44, 2.21, 19.57], [4.98, 5.05, 19.67], [5.43, 0.05, 19.85], [3.83, 7.71, 20.03], [0.0, 6.72, 20.73], [2.76, 1.85, 20.73], [1.68, 5.73, 21.42], [0.08, 3.65, 21.6], [0.54, 8.39, 21.78], [1.08, 1.49, 21.88], [3.83, 0.53, 21.88], [3.29, 3.37, 21.99], [2.84, 8.11, 22.16], [4.44, 6.03, 22.34], [2.76, 5.04, 23.04], [0.0, 0.17, 23.04], [1.08, 4.05, 23.74], [2.67, 1.97, 23.92], [2.22, 6.71, 24.09], [1.68, 9.55, 24.2], [4.44, 8.59, 24.2], [5.0, 1.68, 24.31], [5.43, 6.47, 24.49], [3.88, 4.34, 24.6], [0.04, 3.36, 25.34], [2.71, 8.23, 25.38], [1.73, 2.47, 26.04], [0.09, 0.28, 26.29], [0.53, 5.07, 26.32], [1.05, 7.86, 26.6], [3.84, 6.93, 26.56], [3.27, 0.06, 26.52], [2.86, 4.77, 26.63], [4.53, 2.62, 26.94], [2.84, 1.66, 27.63], [5.48, 6.44, 27.81], [1.24, 0.73, 28.3], [2.63, 8.41, 28.65], [3.69, 3.31, 30.61], [1.73, 6.06, 28.6], [4.4, 4.93, 28.56], [4.85, 7.67, 29.2], [0.01, 2.7, 29.11], [3.96, 0.85, 29.03], [2.73, 4.75, 29.64], [4.31, 3.15, 53.0], [3.93, 1.53, 52.18], [1.08, 3.15, 52.02], [2.51, 1.53, 50.83], [5.33, 1.52, 50.61], [3.91, 3.15, 49.37], [1.2, 1.52, 49.29], [1.53, 3.15, 48.27], [4.25, 1.52, 47.39], [4.53, 3.14, 46.34], [1.81, 1.52, 46.34], [0.41, 3.15, 45.01], [3.16, 3.16, 44.88], [4.56, 1.53, 43.56], [1.77, 3.14, 43.56], [1.49, 1.52, 42.5], [4.28, 3.16, 41.6], [4.01, 1.54, 40.55], [1.22, 3.16, 40.55], [2.62, 1.53, 39.22], [5.38, 1.53, 39.1], [3.98, 3.16, 37.77], [1.25, 1.54, 37.77], [1.53, 3.16, 36.71], [4.25, 1.5, 35.83], [4.49, 3.15, 34.85], [1.72, 1.51, 34.79], [0.37, 3.15, 33.53], [3.08, 3.16, 33.45], [4.42, 1.55, 32.13], [1.8, 3.09, 32.0], [1.08, 1.59, 31.06], [4.31, 6.39, 53.0], [3.93, 4.77, 52.18], [1.08, 6.39, 52.02], [2.51, 4.77, 50.83], [5.33, 4.77, 50.61], [3.91, 6.39, 49.37], [1.2, 4.77, 49.29], [1.53, 6.39, 48.27], [4.25, 4.77, 47.39], [4.53, 6.39, 46.34], [1.81, 4.77, 46.34], [0.41, 6.4, 45.01], [3.16, 6.4, 44.88], [4.56, 4.77, 43.56], [1.77, 6.39, 43.56], [1.49, 4.77, 42.5], [4.28, 6.41, 41.6], [4.01, 4.79, 40.55], [1.22, 6.41, 40.55], [2.62, 4.78, 39.22], [5.38, 4.77, 39.1], [3.98, 6.41, 37.77], [1.25, 4.79, 37.77], [1.53, 6.41, 36.71], [4.26, 4.83, 35.79], [4.51, 6.46, 34.72], [1.77, 4.8, 34.78], [0.41, 6.5, 33.36], [3.16, 6.41, 33.26], [4.61, 4.76, 32.23], [1.77, 6.4, 31.87], [1.23, 4.69, 31.0], [4.31, 9.64, 53.0], [3.93, 8.02, 52.18], [1.08, 9.64, 52.02], [2.51, 8.02, 50.83], [5.33, 8.02, 50.61], [3.91, 9.64, 49.37], [1.2, 8.02, 49.29], [1.53, 9.64, 48.27], [4.25, 8.02, 47.39], [4.53, 9.64, 46.34], [1.81, 8.02, 46.34], [0.41, 9.64, 45.01], [3.16, 9.65, 44.88], [4.56, 8.02, 43.56], [1.77, 9.63, 43.56], [1.49, 8.01, 42.5], [4.28, 9.65, 41.6], [4.01, 8.03, 40.55], [1.22, 9.65, 40.55], [2.62, 8.02, 39.22], [5.38, 8.02, 39.1], [3.98, 9.65, 37.77], [1.25, 8.03, 37.77], [1.53, 9.66, 36.71], [4.22, 8.03, 35.81], [4.47, 9.62, 34.73], [1.78, 8.04, 34.72], [0.32, 9.58, 33.37], [3.09, 9.66, 33.29], [4.53, 8.02, 31.8], [1.68, 9.72, 31.91], [2.08, 8.08, 30.98]], "largest_force_eV_per_A": 0.061}, "notes_on_the_results": {"warnings": ["LaRhO₃'s bare levels, and so the dipole, are those of its partly filled plane, and may be far from a real surface's. So may the line-up, where the crystals hardly bond.", "The joined cell has next to no gap in r²SCAN, so the offsets depend on how the states there are filled.", "The joined cell has rearranged, moving an atom of O in LaRhO₃ by 2.4 Å, and another search could end elsewhere.", "The crystals have begun to react or mix, and the values include that. These atoms have lost at least half of their shortest bonds to their own crystal, and are bonded to the other: 1 O of LaRhO₃ (from Rh to Sr)."]}, "run_times": ["structure search with the learned potential PET-MAD and D3 (196 atoms): 339 s on 16 vCPUs (AMD EPYC).", "r²SCAN+rVV10 potentials and edges of a bulk crystal in our DFT code, 2 runs (16 to 20 atoms): 6 to 10 s each on 16 vCPUs (AMD EPYC, Intel Xeon).", "HSE06 band edges of a bulk crystal in our DFT code (20 atoms): 7 s on 60 vCPUs (AMD EPYC).", "HSE06 band edges of a bulk crystal in our DFT code (16 atoms): 8 s on 16 vCPUs (AMD EPYC).", "r²SCAN+rVV10 relaxation of a slab in our DFT code, 3 runs (96 to 196 atoms): 122 to 1,837 s each on 16 vCPUs (Intel Xeon).", "r²SCAN+rVV10 single point of a slab in our DFT code, 3 runs (96 to 196 atoms): 57 to 273 s each on 16 vCPUs (Intel Xeon)."]}